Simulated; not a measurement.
{"material": "P-4m2 HgCdTe₂(100) [zincblende (110)] on P2₁/c Pb₂O₃(100)", "family": "junctions of semiconductors and insulators", "design": {"substrate": "Pb2O3", "film": "HgCdTe2", "fit": 1}, "method": "One abrupt interface between two stoichiometric slabs in vacuum, at 0 K, with the film strained to the substrate. Indices are on the axes of each space group's standard setting. Each crystal was relaxed beforehand in r²SCAN+rVV10 in VASP. The learned potential PET-MAD ranked its faces and endings, and with D3 chose the arrangement, and but for magnetic metals and some other magnets set the film's thinning and inner displacements and each slab's far face, which DFT holds as they are. r²SCAN+rVV10 in our DFT code (PAW, 480 eV, dipole correction) relaxed up to 6 Å on each side of the interface, and the same atoms of each slab alone, for up to three pairs of endings. The values are those of the pair with the highest work of separation less the cost of its two cuts, which is the potential's less what the bare slabs gain in DFT. Band edges are those of the unstrained bulk crystals in HSE06, plus any spin–orbit shift from r²SCAN in VASP, lined up by the atoms' potentials in each slab's middle, and followed to the interface along any field there.", "check_against_measurements": {"summary": "The valence offsets were compared with published measurements on 103 pairs, whatever face was measured, and the conduction offsets on 40, many of them derived from measured gaps. They were 0.91 and 0.93 eV off (root mean square). Half of the valence offsets were within 0.38 eV, but 19 missed by over 1 eV, and the worst by 3.9 eV. Sorted afterwards, those with a face that is said to be made neutral by a partly filled plane, or with a warning of a field, did no better than predicting no change, and those with a gap of over 6 eV were about 1.2 eV off. The work and the dipole are unchecked. About a fifth of the library was added after this comparison: most of its magnets, ordered alloys and semimetals, every crystal of over 24 atoms, and those with Pr, Nd or a noble gas.", "properties": {"valence offset": {"bar": "missed, with a mean error in a change of 0.92 eV, against a bar of 0.35 and 1.76 for predicting no change", "least_change_taken_as_resolved": "0.95 eV"}, "conduction offset": {"bar": "missed, with a mean error in a change of 0.70 eV, against a bar of 0.35 and 1.42 for predicting no change", "least_change_taken_as_resolved": "0.95 eV"}}}, "warnings": ["Spin–orbit coupling may close or invert HgCdTe₂'s gap, which these edges don't allow for, so they may be out by a few tenths of an eV.", "Under this face, HgCdTe₂'s ordered cell has planes with unlike shares of Hg and Cd, where a random alloy's are alike. So its bare levels and the values belong to this ordering and ending, and needn't be the alloy's.", "HgCdTe₂ is a small ordered cell, which stands for a crystal whose mixed atoms are usually disordered. Its gap and band edges may differ from a random one's by a few tenths of an eV.", "Nothing tests how far the two crystals would react in time, or whether this interface could be grown. Other faces, endings or oxygen contents can give very different values."], "caution": "Some of these results are doubtful; see the notes after them.", "substrate": {"formula": "Pb2O3", "space_group": "P2_1/c", "lattice_lengths_A": [7.562, 5.659, 7.824], "face": "(100)", "cells_in_the_ending": 1, "outer_planes_before_relaxing": "Pb₂O₂, O₂ at 1.4 Å, Pb₂O₂ at 2.2 Å", "on_the_relaxed_bare_face": "each element's outermost atom lies at a depth of 0.0 Å for Pb and 0.1 Å for O", "hse06_gap_eV": 1.99, "r2scan_rvv10_gap_without_spin_orbit_coupling_eV": 1.41, "spin_orbit_coupling_included": true, "bare_ionisation_energy_eV": 6.07, "bare_electron_affinity_eV": 4.09}, "film": {"formula": "HgCdTe2", "space_group": "P-4m2", "lattice_lengths_A": [4.609, 4.609, 6.555], "face": "(100)", "cells_in_the_ending": 1, "outer_planes_before_relaxing": "CdTe, HgTe at 2.3 Å", "on_the_relaxed_bare_face": "each element's outermost atom lies at a depth of 0.0 Å for Te, 0.8 Å for Cd and 2.5 Å for Hg", "note": "The lattice lengths are the unstrained crystal's, and the bare levels the strained film's.", "hse06_gap_eV": 0.43, "r2scan_rvv10_gap_without_spin_orbit_coupling_eV": 0.29, "spin_orbit_coupling_included": true, "bare_ionisation_energy_eV": 5.08, "bare_electron_affinity_eV": 4.65}, "fit": "3 cells of HgCdTe₂(100) on 2 of Pb₂O₃(100), with [011] along [001], in 88.5 Å² and 220 atoms; the film is strained by +0.1% and −2.4% in the plane and +1.4% along its normal", "values": {"valence_offset_eV": 1.79, "conduction_offset_eV": 0.24, "work_of_separation_J_per_m2": 0.32, "shortest_distance_across_A": 2.27, "interface_dipole_eV": 0.79, "alignment": "staggered (type II), with the lower conduction edge in Pb₂O₃ and the higher valence edge in HgCdTe₂"}, "standard_errors": {}, "definitions": {"valence_offset_eV": "The film's valence edge less the substrate's.", "conduction_offset_eV": "The film's conduction edge less the substrate's.", "work_of_separation_J_per_m2": "The energy to part the interface into two relaxed slabs, with the film still strained.", "shortest_distance_across_A": "The shortest distance between an atom of the substrate and one of the film.", "interface_dipole_eV": "How far joining raises the film's levels against the substrate's, from where a common vacuum level puts them."}, "search": ["the learned potential PET-MAD, with D3's dispersion, relaxed 32 placings of 2 pairs of endings, and has a work of separation of 0.45 J/m² for this one", "Pb₂O₃ ends, before relaxing and in one cell of its face, in Pb₂O₂, O₂ at 1.4 Å, Pb₂O₂ at 2.2 Å", "HgCdTe₂ ends, before relaxing and in one cell of its face, in CdTe, HgTe at 2.3 Å", "HgCdTe₂'s indices are on its ordered cell's axes, and its (100) is the (110) face of its parent zincblende"], "other_endings": ["in the same DFT with HgCdTe₂ ending in HgTe, CdTe at 2.3 Å, which ranks 0.13 J/m² behind: valence offset +1.61 eV, conduction offset +0.06 eV, dipole +0.73 eV and work of separation 0.20 J/m², with a bare ionisation energy of 5.19 eV for HgCdTe₂ and Hg–O nearest across (its joined cell's furthest atom, of Hg, moved 1.38 Å; less sure, for a rearranged joined cell)"], "bonding": "shortest distance across 2.27 Å (Cd–O, the film's atom first); contacts within 1.17 times their covalent radii and 0.7 Å of both atoms' shortest: Cd–O 3.4 per nm² at 2.27–2.35 Å, Te–Pb 2.3 per nm² at 3.14–3.26 Å", "structure": {"cell_A": [[0.0, 7.824, 0.0], [-11.317, 0.0, 0.0], [0.0, 0.0, 64.0]], "symbols": "Pb Pb O O O O Pb Pb O O O O Pb Pb O O O O Pb Pb Pb Pb O O O O Pb Pb O O O O Pb Pb O O O O Pb Pb Pb Pb O O O O Pb Pb O O O O Pb Pb O O O O Pb Pb Pb Pb O O O O Pb Pb O O O O Pb Pb O O O O Pb Pb Pb Pb O O O O Pb Pb O O O O Pb Pb O O O O Pb Pb Pb Pb O O O O Pb Pb O O O O Pb Pb O O O O Pb Pb Pb Pb O O O O Pb Pb O O O O Pb Pb O O O O Pb Pb Pb Pb O O O O Pb Pb O O O O Pb Pb O O O O Pb Pb Hg Te Cd Te Hg Te Cd Te Hg Te Cd Te Hg Te Cd Te Hg Te Cd Te Hg Te Cd Te Hg Te Cd Te Hg Te Cd Te Hg Te Cd Te Hg Te Cd Te Hg Te Cd Te Hg Te Cd Te Hg Te Cd Te Hg Te Cd Te Hg Te Cd Te", "substrate_atoms": 160, "positions_from_the_learned_potential_A": [[-1.39, 6.91, 7.12], [-1.44, 3.0, 7.12], [-3.37, 7.8, 7.23], [-5.12, 3.89, 7.24], [-0.59, 1.15, 8.34], [-2.24, 5.06, 8.34], [-4.25, 4.34, 9.02], [-4.23, 0.43, 9.02], [-3.11, 2.39, 9.18], [-5.38, 6.3, 9.18], [-2.46, 7.55, 10.26], [-0.37, 3.63, 10.26], [-1.44, 5.57, 10.36], [-1.39, 1.66, 10.36], [-5.09, 0.9, 10.97], [-3.39, 4.81, 10.97], [-2.11, 2.05, 12.3], [-0.72, 5.96, 12.3], [-4.3, 2.69, 12.43], [-4.19, 6.61, 12.43], [-1.36, 4.28, 13.97], [-1.47, 0.37, 13.97], [-3.55, 4.93, 14.1], [-4.94, 1.01, 14.1], [-0.52, 6.1, 15.35], [-2.31, 2.19, 15.35], [-4.22, 1.35, 16.06], [-4.27, 5.27, 16.06], [-3.21, 7.21, 16.22], [-5.28, 3.3, 16.22], [-2.45, 4.62, 17.14], [-0.38, 0.71, 17.14], [-1.44, 2.66, 17.3], [-1.39, 6.57, 17.3], [-5.14, 5.74, 18.01], [-3.35, 1.83, 18.01], [-2.11, 6.91, 19.26], [-0.72, 3.0, 19.26], [-4.3, 7.56, 19.39], [-4.19, 3.65, 19.39], [-1.36, 1.32, 20.93], [-1.47, 5.23, 20.93], [-3.55, 1.97, 21.06], [-4.94, 5.88, 21.06], [-0.52, 3.14, 22.31], [-2.31, 7.05, 22.31], [-4.22, 6.22, 23.02], [-4.27, 2.31, 23.02], [-3.21, 4.26, 23.17], [-5.28, 0.34, 23.17], [-2.45, 1.66, 24.1], [-0.38, 5.58, 24.1], [-1.44, 7.52, 24.26], [-1.39, 3.61, 24.26], [-5.14, 2.78, 24.97], [-3.35, 6.69, 24.97], [-2.11, 3.95, 26.22], [-0.72, 0.04, 26.22], [-4.3, 4.6, 26.34], [-4.19, 0.69, 26.34], [-1.36, 6.18, 27.89], [-1.47, 2.27, 27.89], [-3.55, 6.83, 28.02], [-4.94, 2.92, 28.02], [-0.54, 0.13, 29.36], [-2.34, 4.08, 29.35], [-4.26, 3.27, 29.97], [-4.28, 7.17, 29.95], [-3.23, 1.29, 30.13], [-5.31, 5.21, 30.06], [-2.53, 6.48, 31.24], [-0.36, 2.57, 31.02], [-1.45, 4.5, 31.28], [-1.45, 0.62, 31.3], [-5.06, 7.6, 31.96], [-3.46, 3.84, 32.01], [-2.24, 1.31, 33.1], [-0.66, 4.56, 33.25], [-4.42, 2.09, 33.25], [-4.14, 5.86, 33.19], [-7.05, 6.91, 7.12], [-7.1, 3.0, 7.12], [-9.03, 7.8, 7.23], [-10.78, 3.89, 7.24], [-6.25, 1.15, 8.34], [-7.9, 5.06, 8.34], [-9.91, 4.34, 9.02], [-9.89, 0.43, 9.02], [-8.76, 2.39, 9.18], [-11.04, 6.3, 9.18], [-8.12, 7.55, 10.26], [-6.02, 3.63, 10.26], [-7.1, 5.57, 10.36], [-7.05, 1.66, 10.36], [-10.75, 0.9, 10.97], [-9.05, 4.81, 10.97], [-7.77, 2.05, 12.3], [-6.38, 5.96, 12.3], [-9.96, 2.69, 12.43], [-9.85, 6.61, 12.43], [-7.02, 4.28, 13.97], [-7.13, 0.37, 13.97], [-9.21, 4.93, 14.1], [-10.6, 1.01, 14.1], [-6.18, 6.1, 15.35], [-7.97, 2.19, 15.35], [-9.88, 1.35, 16.06], [-9.93, 5.27, 16.06], [-8.87, 7.21, 16.22], [-10.94, 3.3, 16.22], [-8.11, 4.62, 17.14], [-6.04, 0.71, 17.14], [-7.1, 2.66, 17.3], [-7.05, 6.57, 17.3], [-10.8, 5.74, 18.01], [-9.0, 1.83, 18.01], [-7.77, 6.91, 19.26], [-6.38, 3.0, 19.26], [-9.96, 7.56, 19.39], [-9.85, 3.65, 19.39], [-7.02, 1.32, 20.93], [-7.13, 5.23, 20.93], [-9.21, 1.97, 21.06], [-10.6, 5.88, 21.06], [-6.18, 3.14, 22.31], [-7.97, 7.05, 22.31], [-9.88, 6.22, 23.02], [-9.93, 2.31, 23.02], [-8.87, 4.26, 23.17], [-10.94, 0.34, 23.17], [-8.11, 1.66, 24.1], [-6.04, 5.58, 24.1], [-7.1, 7.52, 24.26], [-7.05, 3.61, 24.26], [-10.8, 2.78, 24.97], [-9.0, 6.69, 24.97], [-7.77, 3.95, 26.22], [-6.38, 0.04, 26.22], [-9.96, 4.6, 26.34], [-9.85, 0.69, 26.34], [-7.02, 6.18, 27.89], [-7.13, 2.27, 27.89], [-9.21, 6.83, 28.02], [-10.6, 2.92, 28.02], [-6.23, 0.16, 29.35], [-7.95, 4.07, 29.34], [-9.89, 3.34, 29.95], [-9.93, 7.17, 30.0], [-8.99, 1.34, 30.56], [-10.99, 5.22, 30.16], [-8.17, 6.53, 31.17], [-6.0, 2.55, 31.12], [-7.07, 4.56, 31.29], [-7.0, 0.57, 31.35], [-10.86, 7.51, 32.0], [-9.06, 3.88, 31.97], [-7.7, 1.03, 33.32], [-6.08, 4.84, 33.07], [-9.76, 1.82, 32.88], [-10.06, 5.76, 33.34], [-8.36, 4.24, 56.06], [-7.22, 1.84, 56.88], [-8.01, 0.76, 54.4], [-7.08, 5.92, 54.28], [-8.08, 4.61, 51.98], [-7.13, 1.96, 51.98], [-8.06, 0.68, 49.64], [-7.1, 5.87, 49.65], [-8.08, 4.61, 47.31], [-7.13, 1.96, 47.31], [-8.06, 0.68, 44.97], [-7.1, 5.87, 44.97], [-8.08, 4.61, 42.64], [-7.13, 1.96, 42.63], [-8.06, 0.68, 40.3], [-7.1, 5.87, 40.3], [-8.32, 4.74, 38.0], [-7.26, 1.93, 37.86], [-7.93, 0.44, 35.48], [-7.2, 5.56, 35.57], [-0.82, 6.85, 56.06], [-11.0, 4.45, 56.88], [-0.47, 3.37, 54.4], [-10.85, 0.71, 54.28], [-0.53, 7.22, 51.98], [-10.9, 4.56, 51.98], [-0.51, 3.29, 49.64], [-10.87, 0.65, 49.65], [-0.53, 7.22, 47.31], [-10.9, 4.56, 47.31], [-0.51, 3.29, 44.97], [-10.87, 0.65, 44.97], [-0.53, 7.22, 42.64], [-10.9, 4.56, 42.63], [-0.51, 3.29, 40.3], [-10.87, 0.65, 40.3], [-0.24, 6.99, 37.99], [-11.05, 4.3, 37.76], [-1.07, 2.69, 34.4], [-10.82, 0.62, 35.73], [-4.59, 1.63, 56.06], [-3.45, 7.05, 56.88], [-4.24, 5.98, 54.4], [-3.3, 3.32, 54.28], [-4.31, 2.0, 51.98], [-3.36, 7.17, 51.98], [-4.28, 5.9, 49.64], [-3.33, 3.26, 49.65], [-4.31, 2.0, 47.31], [-3.36, 7.17, 47.31], [-4.28, 5.9, 44.97], [-3.33, 3.26, 44.97], [-4.31, 2.0, 42.64], [-3.36, 7.17, 42.63], [-4.28, 5.9, 40.3], [-3.33, 3.26, 40.3], [-4.54, 1.91, 38.08], [-3.18, 7.29, 38.15], [-4.62, 5.73, 36.45], [-3.24, 3.37, 36.03]], "relaxed_positions_A": [[-1.39, 6.91, 7.12], [-1.44, 3.0, 7.12], [-3.37, 7.8, 7.23], [-5.12, 3.89, 7.24], [-0.59, 1.15, 8.34], [-2.24, 5.06, 8.34], [-4.25, 4.34, 9.02], [-4.23, 0.43, 9.02], [-3.11, 2.39, 9.18], [-5.38, 6.3, 9.18], [-2.46, 7.55, 10.26], [-0.37, 3.63, 10.26], [-1.44, 5.57, 10.36], [-1.39, 1.66, 10.36], [-5.09, 0.9, 10.97], [-3.39, 4.81, 10.97], [-2.11, 2.05, 12.3], [-0.72, 5.96, 12.3], [-4.3, 2.69, 12.43], [-4.19, 6.61, 12.43], [-1.36, 4.28, 13.97], [-1.47, 0.37, 13.97], [-3.55, 4.93, 14.1], [-4.94, 1.01, 14.1], [-0.52, 6.1, 15.35], [-2.31, 2.19, 15.35], [-4.22, 1.35, 16.06], [-4.27, 5.27, 16.06], [-3.21, 7.21, 16.22], [-5.28, 3.3, 16.22], [-2.45, 4.62, 17.14], [-0.38, 0.71, 17.14], [-1.44, 2.66, 17.3], [-1.39, 6.57, 17.3], [-5.14, 5.74, 18.01], [-3.35, 1.83, 18.01], [-2.11, 6.91, 19.26], [-0.72, 3.0, 19.26], [-4.3, 7.56, 19.39], [-4.19, 3.65, 19.39], [-1.36, 1.32, 20.93], [-1.47, 5.23, 20.93], [-3.55, 1.97, 21.06], [-4.94, 5.88, 21.06], [-0.52, 3.14, 22.31], [-2.31, 7.05, 22.31], [-4.22, 6.22, 23.02], [-4.27, 2.31, 23.02], [-3.21, 4.26, 23.17], [-5.28, 0.34, 23.17], [-2.45, 1.66, 24.1], [-0.38, 5.58, 24.1], [-1.44, 7.52, 24.26], [-1.39, 3.61, 24.26], [-5.14, 2.78, 24.97], [-3.35, 6.69, 24.97], [-2.11, 3.95, 26.22], [-0.72, 0.04, 26.22], [-4.3, 4.6, 26.34], [-4.19, 0.69, 26.34], [-1.36, 6.18, 27.89], [-1.47, 2.27, 27.89], [-3.55, 6.83, 28.02], [-4.94, 2.92, 28.02], [-0.56, 0.14, 29.34], [-2.33, 4.08, 29.3], [-4.25, 3.27, 29.96], [-4.29, 7.16, 29.95], [-3.24, 1.29, 30.09], [-5.31, 5.2, 29.98], [-2.51, 6.49, 31.19], [-0.38, 2.59, 30.96], [-1.44, 4.51, 31.26], [-1.46, 0.65, 31.29], [-5.1, 7.54, 31.92], [-3.44, 3.84, 31.94], [-2.22, 1.36, 33.08], [-0.67, 4.57, 33.22], [-4.43, 2.12, 33.24], [-4.15, 5.83, 33.2], [-7.05, 6.91, 7.12], [-7.1, 3.0, 7.12], [-9.03, 7.8, 7.23], [-10.78, 3.89, 7.24], [-6.25, 1.15, 8.34], [-7.9, 5.06, 8.34], [-9.91, 4.34, 9.02], [-9.89, 0.43, 9.02], [-8.76, 2.39, 9.18], [-11.04, 6.3, 9.18], [-8.12, 7.55, 10.26], [-6.02, 3.63, 10.26], [-7.1, 5.57, 10.36], [-7.05, 1.66, 10.36], [-10.75, 0.9, 10.97], [-9.05, 4.81, 10.97], [-7.77, 2.05, 12.3], [-6.38, 5.96, 12.3], [-9.96, 2.69, 12.43], [-9.85, 6.61, 12.43], [-7.02, 4.28, 13.97], [-7.13, 0.37, 13.97], [-9.21, 4.93, 14.1], [-10.6, 1.01, 14.1], [-6.18, 6.1, 15.35], [-7.97, 2.19, 15.35], [-9.88, 1.35, 16.06], [-9.93, 5.27, 16.06], [-8.87, 7.21, 16.22], [-10.94, 3.3, 16.22], [-8.11, 4.62, 17.14], [-6.04, 0.71, 17.14], [-7.1, 2.66, 17.3], [-7.05, 6.57, 17.3], [-10.8, 5.74, 18.01], [-9.0, 1.83, 18.01], [-7.77, 6.91, 19.26], [-6.38, 3.0, 19.26], [-9.96, 7.56, 19.39], [-9.85, 3.65, 19.39], [-7.02, 1.32, 20.93], [-7.13, 5.23, 20.93], [-9.21, 1.97, 21.06], [-10.6, 5.88, 21.06], [-6.18, 3.14, 22.31], [-7.97, 7.05, 22.31], [-9.88, 6.22, 23.02], [-9.93, 2.31, 23.02], [-8.87, 4.26, 23.17], [-10.94, 0.34, 23.17], [-8.11, 1.66, 24.1], [-6.04, 5.58, 24.1], [-7.1, 7.52, 24.26], [-7.05, 3.61, 24.26], [-10.8, 2.78, 24.97], [-9.0, 6.69, 24.97], [-7.77, 3.95, 26.22], [-6.38, 0.04, 26.22], [-9.96, 4.6, 26.34], [-9.85, 0.69, 26.34], [-7.02, 6.18, 27.89], [-7.13, 2.27, 27.89], [-9.21, 6.83, 28.02], [-10.6, 2.92, 28.02], [-6.23, 0.14, 29.3], [-7.96, 4.09, 29.27], [-9.88, 3.35, 29.94], [-9.94, 7.17, 29.99], [-8.99, 1.33, 30.46], [-11.0, 5.23, 30.09], [-8.15, 6.53, 31.11], [-6.06, 2.54, 30.98], [-7.07, 4.56, 31.25], [-7.01, 0.57, 31.32], [-10.86, 7.52, 31.97], [-9.05, 3.89, 31.9], [-7.74, 1.02, 33.26], [-6.0, 4.7, 32.98], [-9.77, 1.84, 32.88], [-10.12, 5.82, 33.4], [-8.35, 4.3, 56.05], [-7.21, 1.89, 56.87], [-8.0, 0.82, 54.39], [-7.07, 5.98, 54.27], [-8.07, 4.67, 51.97], [-7.12, 2.01, 51.97], [-8.05, 0.74, 49.63], [-7.09, 5.93, 49.64], [-8.07, 4.67, 47.3], [-7.12, 2.01, 47.3], [-8.05, 0.74, 44.96], [-7.09, 5.93, 44.96], [-8.07, 4.67, 42.63], [-7.12, 2.01, 42.62], [-8.05, 0.74, 40.29], [-7.09, 5.93, 40.29], [-8.34, 4.79, 38.06], [-7.27, 2.01, 37.85], [-7.98, 0.5, 35.54], [-7.23, 5.64, 35.6], [-0.81, 6.9, 56.05], [-10.99, 4.5, 56.87], [-0.46, 3.42, 54.39], [-10.84, 0.76, 54.27], [-0.52, 7.28, 51.97], [-10.89, 4.62, 51.97], [-0.5, 3.35, 49.63], [-10.86, 0.71, 49.64], [-0.52, 7.28, 47.3], [-10.89, 4.62, 47.3], [-0.5, 3.35, 44.96], [-10.86, 0.71, 44.96], [-0.52, 7.28, 42.63], [-10.89, 4.62, 42.62], [-0.5, 3.35, 40.29], [-10.86, 0.71, 40.29], [-0.18, 6.98, 38.07], [-11.05, 4.3, 37.72], [-1.09, 2.73, 34.49], [-10.89, 0.54, 35.65], [-4.58, 1.69, 56.05], [-3.44, 7.11, 56.87], [-4.23, 6.03, 54.39], [-3.29, 3.37, 54.27], [-4.3, 2.06, 51.97], [-3.35, 7.23, 51.97], [-4.27, 5.95, 49.63], [-3.32, 3.32, 49.64], [-4.3, 2.06, 47.3], [-3.35, 7.23, 47.3], [-4.27, 5.95, 44.96], [-3.32, 3.32, 44.96], [-4.3, 2.06, 42.63], [-3.35, 7.23, 42.62], [-4.27, 5.95, 40.29], [-3.32, 3.32, 40.29], [-4.56, 1.93, 38.17], [-3.15, 7.34, 38.12], [-4.7, 5.74, 36.6], [-3.39, 3.37, 35.92]], "largest_force_eV_per_A": 0.023}, "notes_on_the_results": {"warnings": ["The joined cell has rearranged, moving an atom of Cd in HgCdTe₂ by 1.4 Å, and another search could end elsewhere."]}, "run_times": ["structure search with the learned potential PET-MAD and D3 (220 atoms): 724 s on 16 vCPUs (AMD EPYC).", "r²SCAN+rVV10 potentials and edges of a bulk crystal in our DFT code, 2 runs (4 to 20 atoms): 4 to 25 s each on 16 vCPUs (AMD EPYC, Intel Xeon).", "HSE06 band edges of a bulk crystal in our DFT code (20 atoms): 13 s on 60 vCPUs (AMD EPYC).", "HSE06 band edges of a bulk crystal in our DFT code (4 atoms): 8 s on 16 vCPUs (AMD EPYC).", "r²SCAN+rVV10 relaxation of a slab in our DFT code, 5 runs (60 to 220 atoms): 78 to 1,194 s each on 16 vCPUs (AMD EPYC, Intel Xeon).", "r²SCAN+rVV10 single point of a slab in our DFT code, 2 runs (220 atoms): 221 s each on 60 vCPUs (Intel Xeon).", "r²SCAN+rVV10 single point of a slab in our DFT code, 3 runs (60 to 160 atoms): 66 to 163 s each on 16 vCPUs (AMD EPYC, Intel Xeon)."]}